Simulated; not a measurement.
{"formula": "K2Mg2Ge2O7", "space_group": "P-31m", "property": "effective masses", "method": {"name": "r²SCAN without spin–orbit coupling or phonons, as the bare bands' conductivity masses, averaged over each edge's carriers at 300 K", "program": "The DFT code and BoltzTraP2 26.3.1", "known_error": "We have no test on bands as narrow as its holes', whose masses depend strongly on the functional, and whose real carriers often hop as small polarons, while in our tests the electrons' masses of 12 semiconductors were 8% off HSE06's."}, "notes": ["A carrier's mass is the harmonic mean over directions.", "The distance to the next band is the least at one k-point, among the states within 0.1 eV of the edge.", "The remaining notes are on the crystal's structure and ground state.", "The gap in r²SCAN is typically 20 to 30% too narrow, by our tests."], "values": {"electron_mass_mₑ": 0.42, "electron_masses_by_direction_mₑ": {"in the ab plane": 0.41, "along c": 0.45}, "electron_density_of_states_mass_mₑ": 0.42, "effective_density_of_conduction_states_at_300_K_per_cm3": 6.8e+18, "conduction_bottom_at": "Γ", "distance_to_the_next_conduction_band_eV": 2.5, "hole_mass_mₑ": 3.4, "hole_masses_by_direction_mₑ": {"in the ab plane": 3.0, "along c": 4.9}, "hole_density_of_states_mass_mₑ": 6.1, "effective_density_of_valence_states_at_300_K_per_cm3": 3.8e+20, "valence_top_at": "Γ", "distance_to_the_next_valence_band_eV": 0.0}, "structure": {"cell": {"a": 5.198, "c": 6.774}, "sites": [["K", "2c", "1/3", "2/3", 0], ["Mg", "2d", "1/3", "2/3", 0.5], ["Ge", "2e", 0, 0, 0.2673], ["O", "1a", 0, 0, 0], ["O", "6k", 0.3287, 0, 0.3241]], "relaxed_in": "r²SCAN", "starting_structure": "a guess, made by putting other elements into another crystal's structure, and relaxing or resizing it with learned potentials"}, "ground_state": {"method": "r²SCAN", "program": "dft", "energy_above_hull_meV_per_atom": 0, "magnetic_order": "none"}, "notes_on_the_results": {"notes": ["Two bands meet at the valence top, to within 5 meV."]}, "run_times": {"this_property": ["r²SCAN single point with band energies (13 atoms, 81 k-points, bands at 50 k-points): 8 s on 4 vCPUs (Intel Xeon).", "r²SCAN single point with band energies, 4 runs (13 atoms, 81 k-points): from 3 s (bands at 117 k-points) to 12 s (bands at 190 k-points) on 16 vCPUs, summing to 33 s.", "BoltzTraP2, band interpolation and Boltzmann transport (13 atoms, 6 bands, 333 irreducible k-points): 6 s on 4 vCPUs (AMD EPYC).", "Together these used 9.7 vCPU-minutes."]}}